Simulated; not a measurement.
{"formula": "LaY3Ag4", "space_group": "P4/mmm", "property": "orbital make-up of the electronic states", "method": {"name": "r²SCAN, with Löwdin's projections of the states", "program": "our DFT code", "known_error": "In our tests on 61 crystals, our DFT code and VASP agreed within 0.05 eV on a centre and 1 point on a share nine times in ten, but another choice of orbitals often changes a share by 10 to 60% of itself, and typically moves a centre by 0.1 eV, or by 0.3 for an early metal's d and 0.7 for a metal's p."}, "notes": ["Our DFT code projects the states on free atoms' orbitals, made orthogonal by Löwdin's method, and our own script averages over energy, so counts and shares are approximate.", "A shell's centre is the mean energy of the middle 80% of its filled states, over all its element's atoms, and its marks are the means around their 10% and 90% points. Its count includes its share of the bonds, so a formally empty shell has one too.", "Energies are from the Fermi level, and states are counted down to −12 eV, or −17 for La 5d and Y 4d. A shell may have gaps between its marks, so its centre is a mean and needn't be a level. Weight in a distant band can pull a mark far out, and the centre too.", "Densities of states are of both spins, and are converged to about 5%, except beside narrow peaks and in dips. Those at the Fermi level are averaged over about 0.1 eV, so beside a steep edge they take in its tail.", "The rest of the states lies in shells that aren't named, such as most elements' outer s, or in no orbital, as between the atoms. Most metals' empty p shells aren't projected on, so their neighbours' counts and shares take in part of that weight.", "The d shells of La and Y are wide enough to take in part of the neighbours' states, so their weight in the filled states and at the Fermi level can be too high.", "The f shell of La is empty in the free atom, so its count is mixed in from other states, and its weight in the filled states and at the Fermi level depends much on the projection."], "caution": "The crystal's structure or ground state is in some doubt; see the notes after the results.", "values": {"filled_shells": {"La 5d": {"electrons_per_atom": 2.3, "centre_eV": -1.59, "lower_mark_eV": -4.8, "upper_mark_eV": -0.2}, "La 4f": {"electrons_per_atom": 0.1, "centre_eV": -1.39, "lower_mark_eV": -5.2, "upper_mark_eV": -0.1}, "Y 4d": {"electrons_per_atom": 2.1, "centre_eV": -1.9, "lower_mark_eV": -5.3, "upper_mark_eV": -0.2}, "Ag 4d": {"electrons_per_atom": 9.7, "centre_eV": -5.18, "lower_mark_eV": -5.5, "upper_mark_eV": -4.7}}, "states_at_the_fermi_level_per_eV_per_atom": 0.64, "mean_states_per_eV_per_atom_in_ranges_from_the_fermi_level": {"−1.5 to 0 eV": 0.61, "−0.3 to 0 eV": 0.75, "0 to 0.3 eV": 0.67, "0 to 1.5 eV": 0.97}, "shares_at_the_fermi_level_percent": {"Y 4d": 47, "La 5d": 23, "Ag 4d": 5, "La 4f": 2, "the rest": 24}, "states_at_the_fermi_level_per_eV_per_atom_of_its_element": {"La 5d": 1.16, "La 4f": 0.11, "Y 4d": 0.8, "Ag 4d": 0.059}}, "structure": {"cell": {"a": 3.655, "c": 14.809}, "sites": [["La", "1a", 0, 0, 0], ["Y", "1b", 0, 0, 0.5], ["Y", "2g", 0, 0, 0.2571], ["Ag", "2h", 0.5, 0.5, 0.142], ["Ag", "2h", 0.5, 0.5, 0.3779]], "relaxed_in": "r²SCAN", "starting_structure": "a guess, made by putting other elements into another crystal's structure, and relaxing or resizing it with learned potentials"}, "ground_state": {"method": "r²SCAN", "program": "our DFT code", "energy_above_hull_meV_per_atom": 4, "magnetic_order": "ferromagnetic", "kind_of_order_is_decided_in_this_method": false}, "notes_on_the_results": {"notes": ["Within 1.5 eV of the Fermi level the density of states, per eV and atom and averaged over about 0.1 eV, is highest (1.82) at +0.65 eV. It stays above half of that from +0.33 to +0.83 eV. Within 1.5 eV of the Fermi level it is lowest (0.19) at +1.00 eV.", "The remaining notes are on the crystal's structure and ground state.", "The magnetic order is undecided, since the lowest states are too close to rank with confidence. DFT often gives a metal weak moments that the real one lacks, so this one's may not be real."]}, "run_times": {"this_property": ["Our DFT code, r²SCAN single point with density of states (8 atoms, 300 k-points, 1,620-point k-mesh for the density of states, spin-polarised): 46 s on 16 vCPUs (AMD EPYC)."]}}